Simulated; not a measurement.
{"formula": "YHf2Sn", "space_group": "Cmcm", "property": "plasma frequency and Fermi velocity", "method": {"name": "r²SCAN", "program": "The DFT code and BoltzTraP2 26.3.1", "known_error": "In our tests on 28 metals, its plasma frequencies missed the measured ones by 13% in the median and were mostly too high, most of all in the magnets Fe and FeSn, at 1.7 and 2.6 times the measured."}, "notes": ["BoltzTraP2 interpolated the bands from 440 irreducible k-points. The sums over the Fermi surface are at 300 K, without spin–orbit coupling. The plasma frequency is Drude's, unscreened. All electrons are taken to have one mean free path λ, which isn't calculated. Correlations that make electrons heavier are left out.", "These are the figures of the magnetic order that is given, and can change much with that order."], "caution": "The crystal's structure or ground state is in some doubt; see the notes after the results.", "values": {"plasma_frequency_eV": 2.02, "rms_fermi_velocity_1e5_m_per_s": 2.61, "resistivity_times_mean_free_path_1e-16_ohm_m2": 36.9, "lowest_plasma_frequency_eV": 1.09, "highest_plasma_frequency_eV": 2.65, "resistivity_times_mean_free_path_along_best_axis_1e-16_ohm_m2": 22.5, "resistivity_times_mean_free_path_along_worst_axis_1e-16_ohm_m2": 105, "spin_polarisation_of_current_percent": 4}, "structure": {"cell": {"a": 4.369, "b": 21.06, "c": 4.383}, "sites": [["Y", "4c", 0, 0.1894, 0.25], ["Hf", "4c", 0, 0.5501, 0.25], ["Hf", "4c", 0, 0.9484, 0.25], ["Sn", "4c", 0, 0.3414, 0.25]], "relaxed_in": "r²SCAN", "starting_structure": "a guess, made by putting other elements into another crystal's structure, and relaxing or resizing it with learned potentials"}, "ground_state": {"method": "r²SCAN", "program": "dft", "energy_above_hull_meV_per_atom": 0, "magnetic_order": "ferromagnetic", "kind_of_order_is_decided_in_this_method": false}, "notes_on_the_results": {"notes": ["The plasma frequency is 2.65 eV along c, 2.02 along a and 1.09 along b, with a root mean square of 2.02.", "The resistivity times λ is 22.5 × 10⁻¹⁶ Ω m² along c, 36.6 along a and 105 along b, with a harmonic mean of 36.9.", "The mean plasma frequency is 1.46 eV for the majority spin and 1.40 eV for the minority spin, which add in squares. In these sums the two spins have 0.45 and 0.13 states per eV and atom, with root-mean-square velocities of 2.15 and 3.75 × 10⁵ m/s. With one relaxation time, the current's spin polarisation is 4%, in favour of the majority spin.", "The remaining notes are on the crystal's structure and ground state.", "The magnetic order is undecided, since the lowest states are too close to rank with confidence. DFT often gives a metal weak moments that the real one lacks, so this one's may not be real."]}, "run_times": {"this_property": ["r²SCAN single point with band energies, 5 runs (8 atoms, 480 k-points, spin-polarised): from 24 s (bands at 85 k-points) to 53 s (bands at 320 k-points) on 16 vCPUs (AMD EPYC), summing to 3.4 min.", "BoltzTraP2, band interpolation and Boltzmann transport, 3 runs (8 atoms, 10 bands): from 3 s (216 irreducible k-points) to 4 s (440 irreducible k-points) on 4 vCPUs (AMD EPYC), summing to 11 s.", "Together these used 54 vCPU-minutes."]}}